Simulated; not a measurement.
{"subject": "Diffusion of Cu in place of Ni, with one Ni vacancy, along the coincidence interface of NiAl(110) with Si-terminated 3C-SiC(111)", "series": ["Vacancies, alone or with a guest, diffusing along the coincidence interface of NiAl(110) with Si-terminated 3C-SiC(111), in which the moving element changes", "Diffusion of Cu in place of Ni, with one Ni vacancy, along interfaces of NiAl (CsCl type), in which the liner or cap changes"], "method": "Plane-wave PAW r²SCAN, at a cutoff of 480 eV, with no spin–orbit coupling, zero-point energy, tunnelling or entropy. The periodic cell has 232 sites and one defect, 8.1 Å from its images. Its size is fixed, as are the atoms at its second interface, 12.2 Å away through the NiAl and 10.3 Å on the other side. The perfect crystal's cell has 128 sites, and meshes that are about as dense. A learned potential proposed the defect's forms and the hops between them, some of several atoms at once, from 4.5 Å into the NiAl, where heights are negative, to 1.0 Å beyond the interface. The guest wasn't tried on the sites of the SiC or inside that, where it may lie lower. An optimiser of ours then relaxed on r²SCAN's forces the forms that might be lowest, and the forms and saddles of the lowest routes, aiming at 0.03 eV/Å, on 3 k-points and with a Gaussian smearing of 0.25 eV. Those runs had no spin. It passed by those of the host's hops that the potential, corrected by the case's DFT results, put about 0.3 eV or more under their route's top. Hops in which atoms pass from site to site in a ring round the cell, or that take an antisite about half its width from the rest of the defect, were left out. Each relaxed hop was traced from end to end, in steps that move no atom by more than about 1 Å, so a short one may have no points but its ends and its top. No frequencies were calculated. Each energy is a single point on 22 k-points, with a search for lower electronic states, extrapolated from a smearing of 0.15 eV. There the program solves a few k-points and interpolates to the rest, and the search's trials take a coarser mesh. The other methods are such single points on r²SCAN's deciding structures, on 22 k-points, scaled to their own volume of NiAl: PBEsol (390 eV, lengths × 0.9993) and RPBE (390 eV, lengths × 1.0186). Lengths, charges and moments are r²SCAN's. A route is a chain of hops that carries Cu on without end, at least partly along the named direction, and its migration barrier is its highest point over that defect's lowest form. A guest and its vacancy or extra atom travel together, within about half the cell's width, so routes on which they part are left out. Of the host's atoms only Ni was sent from site to site, so forms and routes with antisites weren't sought, though any that turned up count. They could raise or lower the barrier. Each migration barrier counts from the lowest state in its own cell, so where the interface binds the mover it can have a higher one than the crystal and still carry more.", "known_errors": "In random cases without a gap, a second search, twice as hard and on another potential, changed the easiest direction's value by 0.03 eV on average (2% of the mean value), and by over 0.1 eV in 4 of 32, and the other direction's by 0.02 eV on average (1% of the mean value), and by over 0.1 eV in 3 of 32. In tests, mostly of metals' grain boundaries, a new search in a cell of about twice the area changed the easiest direction's value by 0.15 eV on average (8% of the mean value), and by over 0.1 eV in 7 of 12, and the other direction's by 0.13 eV on average (6% of the mean value), and by over 0.1 eV in 3 of 11. One ordered boundary or interface at 0 K isn't a real one, which is more disordered and has many routes. ", "lab_check": "This sort missed its lab check, of activation energies along wires' interfaces. Differences between liners or caps were off by 0.39 eV, or 128% of their measured size. Real liners and caps are often amorphous, and ours are crystals.", "clean_interface": {"method": "r²SCAN", "surface_cells_of_wire_and_partner": [10, 14], "angle_between_their_shortest_lattice_vectors_deg": 10.9, "wire_strain_percent": 0, "partner_principal_strains_percent": [1.4, -0.6], "wire_thickness_A": 12.2, "partner_thickness_A": 10.4, "wire_atoms_in_a_full_layer": 20, "wire_atoms_added_at_the_interface": 0, "wires_outer_layers": [{"atoms": 20, "spacing_from_the_partners_first_layer_A": 2.3}], "pairs_across_the_interface": {"Al-C": {"shortest_A": 3.08}, "Al-Si": {"shortest_A": 2.46, "within_2.78_A": {"pairs_per_nm2": 5.2, "mean_A": 2.58}}, "Ni-C": {"shortest_A": 2.21, "within_2.4_A": {"pairs_per_nm2": 0.9, "mean_A": 2.21}}, "Ni-Si": {"shortest_A": 2.33, "within_2.82_A": {"pairs_per_nm2": 11.2, "mean_A": 2.45}}}, "work_of_separation_J_m2": 3.04, "work_of_adhesion_against_a_perfect_face_J_m2": 3.04, "work_of_parting_one_layer_within_the_wire_J_m2": 3.46, "found_by": "learned potentials' searches over translations and the number of the wire's formula units, with the lowest forms relaxed in r²SCAN. The orientation and termination were chosen, and the interface was kept sharp."}, "doubts": ["Some of these results are doubtful; see the notes after them."], "in_the_perfect_crystal": [{"defect": "Cu in place of Ni, with one Ni vacancy", "searched": {"PET-MAD": {"starts": 20, "forms": 4, "paths": 13}, "r²SCAN": {"forms": 4, "paths": 2}}, "forms": [{"form": "A", "Cu": {"neighbours_A": {"Al": [2.5, 2.5, 2.5, 2.52, 2.52, 2.52, 2.53, 2.55], "Ni": [2.85, 2.85, 2.85, 2.89, 2.89, 2.89]}, "next_atom_beyond_those_A": 4.03, "Voronoi_volume_A3": 12.2, "from_the_nearest_Ni_site_A": 0.03, "Bader_charge_e": -1.44}, "emptiest_Ni_site_before_it_was_emptied": {"neighbours_A": {"Al": [2.48, 2.48, 2.48, 2.48, 2.48, 2.48, 2.48, 2.48], "Ni": [2.86, 2.86, 2.86, 2.86, 2.86, 2.86]}, "next_atom_beyond_those_A": 4.05, "Voronoi_volume_A3": 11.7}, "nearest_atom_to_that_site_now_A": 2.38, "Cu_to_that_A": 4.93, "over_the_lowest_form_eV": {"r²SCAN": 0.0}}, {"form": "B", "Cu": {"neighbours_A": {"Al": [2.5, 2.51, 2.52, 2.52, 2.52, 2.52, 2.53, 2.53], "Ni": [2.85, 2.85, 2.86, 2.86, 2.89, 2.89]}, "next_atom_beyond_those_A": 4.02, "Voronoi_volume_A3": 12.1, "from_the_nearest_Ni_site_A": 0.03, "Bader_charge_e": -1.38}, "emptiest_Ni_site_before_it_was_emptied": {"neighbours_A": {"Al": [2.48, 2.48, 2.48, 2.48, 2.48, 2.48, 2.48, 2.48], "Ni": [2.86, 2.86, 2.86, 2.86, 2.86, 2.86]}, "next_atom_beyond_those_A": 4.05, "Voronoi_volume_A3": 11.7}, "nearest_atom_to_that_site_now_A": 2.4, "Cu_to_that_A": 4.02, "over_the_lowest_form_eV": {"r²SCAN": 0.0}}, {"form": "C", "Cu": {"neighbours_A": {"Al": [2.51, 2.51, 2.51, 2.51, 2.51, 2.51, 2.51, 2.51], "Ni": [2.83, 2.83, 2.88, 2.88, 2.88, 2.88]}, "next_atom_beyond_those_A": 4.05, "Voronoi_volume_A3": 12.1, "from_the_nearest_Ni_site_A": 0.0, "Bader_charge_e": -1.45}, "emptiest_Ni_site_before_it_was_emptied": {"neighbours_A": {"Al": [2.48, 2.48, 2.48, 2.48, 2.48, 2.48, 2.48, 2.48], "Ni": [2.86, 2.86, 2.86, 2.86, 2.86, 2.86]}, "next_atom_beyond_those_A": 4.05, "Voronoi_volume_A3": 11.7}, "nearest_atom_to_that_site_now_A": 2.42, "Cu_to_that_A": 5.73, "over_the_lowest_form_eV": {"r²SCAN": 0.05}}, {"form": "D", "Cu": {"neighbours_A": {"Al": [2.5, 2.5, 2.5, 2.5, 2.52, 2.52, 2.52, 2.52], "Ni": [2.82, 2.85, 2.85, 2.85, 2.85]}, "next_atom_beyond_those_A": 4.03, "Voronoi_volume_A3": 12.2, "from_the_nearest_Ni_site_A": 0.03, "Bader_charge_e": -1.69}, "emptiest_Ni_site_before_it_was_emptied": {"neighbours_A": {"Al": [2.48, 2.48, 2.48, 2.48, 2.48, 2.48, 2.48, 2.48], "Ni": [2.86, 2.86, 2.86, 2.86, 2.86, 2.86]}, "next_atom_beyond_those_A": 4.05, "Voronoi_volume_A3": 11.7}, "nearest_atom_to_that_site_now_A": 2.43, "Cu_to_that_A": 2.9, "over_the_lowest_form_eV": {"r²SCAN": 0.08}}], "main_hops": [{"hop": 1, "between_forms": ["D", "D"], "atoms_that_move_A": [["Cu", 2.93]], "Cu_at_the_top": {"neighbours_A": {"Al": [2.27, 2.28, 2.29, 2.3]}, "next_atom_beyond_those_A": 3.16, "Voronoi_volume_A3": 15.7}, "top_over_its_two_ends_eV": {"r²SCAN": [2.32, 2.32]}, "top_over_the_lowest_form_eV": {"r²SCAN": 2.4}}, {"hop": 2, "between_forms": ["B", "D"], "atoms_that_move_A": [["Ni", 2.95]], "Ni_at_the_top": {"neighbours_A": {"Al": [2.2, 2.23, 2.27, 2.32]}, "next_atom_beyond_those_A": 3.03, "Voronoi_volume_A3": 15.3}, "top_over_its_two_ends_eV": {"r²SCAN": [2.82, 2.74]}, "top_over_the_lowest_form_eV": {"r²SCAN": 2.82}}], "lowest_route_in_any_direction": {"hops_in_a_repeat": 5, "repeat_A": 2.86, "highest_hop": 2, "migration_barrier_eV": {"r²SCAN": 2.82, "PBEsol": 2.67, "RPBE": 2.4}}}], "at_the_interface": [{"defect": "Cu in place of Ni, with one Ni vacancy", "searched": {"PET-MAD": {"starts": 278, "forms": 312, "paths": 909}, "r²SCAN": {"forms": 59, "paths": 27, "further_tops_looked_at": 21}}, "forms": [{"form": "A", "Cu": {"height_A": -1.1, "neighbours_A": {"Al": [2.42, 2.53, 2.58, 2.59, 2.61, 2.62], "Si": [2.49, 3.1], "Ni": [2.85, 2.91, 2.98], "C": [3.14]}, "next_atom_beyond_those_A": 3.53, "Voronoi_volume_A3": 14.3, "from_the_nearest_Ni_site_A": 0.12, "Bader_charge_e": -1.07}, "emptiest_Ni_site_before_it_was_emptied": {"height_A": -1.01, "neighbours_A": {"Al": [2.43, 2.45, 2.55, 2.55, 2.57, 2.63], "Si": [2.5, 2.88], "Ni": [2.83, 2.96, 3.03, 3.04], "C": [2.94]}, "next_atom_beyond_those_A": 3.29, "Voronoi_volume_A3": 13.4}, "nearest_atom_to_that_site_now_A": 2.3, "Cu_to_that_A": 2.99, "over_the_lowest_form_eV": {"r²SCAN": 0.0}}, {"form": "B", "Cu": {"height_A": -0.98, "neighbours_A": {"Al": [2.46, 2.54, 2.56, 2.61, 2.63, 2.65], "Si": [2.54, 2.83, 3.24], "C": [2.89], "Ni": [2.96, 2.97, 3.06]}, "next_atom_beyond_those_A": 3.71, "Voronoi_volume_A3": 14.3, "from_the_nearest_Ni_site_A": 0.05, "Bader_charge_e": -0.9}, "emptiest_Ni_site_before_it_was_emptied": {"height_A": -0.42, "neighbours_A": {"C": [2.21], "Si": [2.42, 2.42, 2.43], "Al": [2.53, 2.55, 2.6, 2.65], "Ni": [2.83, 2.88]}, "next_atom_beyond_those_A": 3.02, "Voronoi_volume_A3": 13.0}, "nearest_atom_to_that_site_now_A": 2.15, "Cu_to_that_A": 2.86, "over_the_lowest_form_eV": {"r²SCAN": 0.01}}, {"form": "C", "Cu": {"height_A": -0.97, "neighbours_A": {"Al": [2.48, 2.5, 2.51, 2.62, 2.63, 2.65], "Si": [2.63, 2.71, 3.11], "Ni": [2.75, 2.87, 3.06, 3.1], "C": [3.12]}, "next_atom_beyond_those_A": 3.44, "Voronoi_volume_A3": 13.6, "from_the_nearest_Ni_site_A": 0.06, "Bader_charge_e": -0.88}, "emptiest_Ni_site_before_it_was_emptied": {"height_A": -0.42, "neighbours_A": {"C": [2.21], "Si": [2.42, 2.42, 2.43], "Al": [2.53, 2.55, 2.6, 2.65], "Ni": [2.83, 2.88]}, "next_atom_beyond_those_A": 3.02, "Voronoi_volume_A3": 13.0}, "nearest_atom_to_that_site_now_A": 2.15, "Cu_to_that_A": 4.85, "over_the_lowest_form_eV": {"r²SCAN": 0.02}}, {"form": "D", "Cu": {"height_A": -3.19, "neighbours_A": {"Al": [2.51, 2.51, 2.51, 2.52, 2.53, 2.53, 2.54, 2.56], "Ni": [2.74, 2.78, 2.82, 2.89, 2.95]}, "next_atom_beyond_those_A": 3.95, "Voronoi_volume_A3": 12.4, "from_the_nearest_Ni_site_A": 0.08, "Bader_charge_e": -1.61}, "emptiest_Ni_site_before_it_was_emptied": {"height_A": -1.16, "neighbours_A": {"Al": [2.36, 2.44, 2.51, 2.53, 2.54, 2.62], "Si": [2.42], "Ni": [2.84, 2.89, 2.96]}, "next_atom_beyond_those_A": 3.03, "Voronoi_volume_A3": 13.3}, "nearest_atom_to_that_site_now_A": 2.16, "Cu_to_that_A": 2.77, "over_the_lowest_form_eV": {"r²SCAN": 0.45}}, {"form": "E", "Cu": {"height_A": -1.17, "neighbours_A": {"Al": [2.39, 2.52, 2.53, 2.54, 2.57, 2.57], "Si": [2.46], "Ni": [2.8, 2.82, 2.87, 2.94]}, "next_atom_beyond_those_A": 3.29, "Voronoi_volume_A3": 13.3, "from_the_nearest_Ni_site_A": 0.06, "Bader_charge_e": -1.15}, "emptiest_Ni_site_before_it_was_emptied": {"height_A": -3.26, "neighbours_A": {"Al": [2.44, 2.44, 2.46, 2.47, 2.47, 2.47, 2.48, 2.51], "Ni": [2.78, 2.83, 2.86, 2.88, 2.9, 3.06]}, "next_atom_beyond_those_A": 3.94, "Voronoi_volume_A3": 11.6}, "nearest_atom_to_that_site_now_A": 2.35, "Cu_to_that_A": 4.05, "over_the_lowest_form_eV": {"r²SCAN": 0.46}}, {"form": "F", "Cu": {"height_A": -1.15, "neighbours_A": {"Al": [2.38, 2.5, 2.51, 2.53, 2.53, 2.56], "Si": [2.45], "Ni": [2.77, 2.84, 2.84]}, "next_atom_beyond_those_A": 3.3, "Voronoi_volume_A3": 13.2, "from_the_nearest_Ni_site_A": 0.07, "Bader_charge_e": -1.61}, "emptiest_Ni_site_before_it_was_emptied": {"height_A": -3.3, "neighbours_A": {"Al": [2.42, 2.43, 2.44, 2.46, 2.48, 2.49, 2.5, 2.52], "Ni": [2.78, 2.78, 2.83, 2.86, 2.92]}, "next_atom_beyond_those_A": 3.52, "Voronoi_volume_A3": 11.7}, "nearest_atom_to_that_site_now_A": 2.3, "Cu_to_that_A": 2.93, "over_the_lowest_form_eV": {"r²SCAN": 0.52}}, {"form": "G", "Cu": {"height_A": -3.3, "neighbours_A": {"Al": [2.46, 2.46, 2.47, 2.5, 2.5, 2.52, 2.53, 2.54], "Ni": [2.75, 2.77, 2.83, 2.92]}, "next_atom_beyond_those_A": 3.5, "Voronoi_volume_A3": 12.2, "from_the_nearest_Ni_site_A": 0.04}, "emptiest_Ni_site_before_it_was_emptied": {"height_A": -3.26, "neighbours_A": {"Al": [2.44, 2.44, 2.46, 2.47, 2.47, 2.47, 2.48, 2.51], "Ni": [2.78, 2.83, 2.86, 2.88, 2.9, 3.06]}, "next_atom_beyond_those_A": 3.94, "Voronoi_volume_A3": 11.6}, "nearest_atom_to_that_site_now_A": 2.37, "Cu_to_that_A": 2.82, "over_the_lowest_form_eV": {"r²SCAN": 0.57}}, {"form": "H", "Cu": {"height_A": -3.26, "neighbours_A": {"Al": [2.46, 2.48, 2.49, 2.5, 2.5, 2.5, 2.51, 2.53], "Ni": [2.81, 2.82, 2.85, 2.86, 3.07]}, "next_atom_beyond_those_A": 3.91, "Voronoi_volume_A3": 12.2, "from_the_nearest_Ni_site_A": 0.04, "Bader_charge_e": -1.86}, "emptiest_Ni_site_before_it_was_emptied": {"height_A": -3.3, "neighbours_A": {"Al": [2.42, 2.43, 2.44, 2.46, 2.48, 2.49, 2.5, 2.52], "Ni": [2.78, 2.78, 2.83, 2.86, 2.92]}, "next_atom_beyond_those_A": 3.52, "Voronoi_volume_A3": 11.7}, "nearest_atom_to_that_site_now_A": 2.34, "Cu_to_that_A": 2.81, "over_the_lowest_form_eV": {"r²SCAN": 0.6}}, {"form": "I", "Cu": {"height_A": -3.2, "neighbours_A": {"Al": [2.49, 2.51, 2.51, 2.52, 2.52, 2.53, 2.55, 2.56], "Ni": [2.76, 2.78, 2.78, 2.8, 2.91]}, "next_atom_beyond_those_A": 3.93, "Voronoi_volume_A3": 12.2, "from_the_nearest_Ni_site_A": 0.04, "Bader_charge_e": -1.58}, "emptiest_Ni_site_before_it_was_emptied": {"height_A": -3.24, "neighbours_A": {"Al": [2.45, 2.45, 2.46, 2.46, 2.48, 2.5, 2.5, 2.52], "Ni": [2.81, 2.84, 2.84, 2.86, 2.88, 2.93]}, "next_atom_beyond_those_A": 3.98, "Voronoi_volume_A3": 11.7}, "nearest_atom_to_that_site_now_A": 2.34, "Cu_to_that_A": 2.93, "over_the_lowest_form_eV": {"r²SCAN": 0.65}}, {"form": "J", "Cu": {"height_A": -3.22, "neighbours_A": {"Al": [2.48, 2.48, 2.49, 2.51, 2.52, 2.52, 2.53, 2.57], "Ni": [2.79, 2.82, 2.82, 2.83, 2.84]}, "next_atom_beyond_those_A": 3.99, "Voronoi_volume_A3": 12.2, "from_the_nearest_Ni_site_A": 0.02, "Bader_charge_e": -1.68}, "emptiest_Ni_site_before_it_was_emptied": {"height_A": -3.22, "neighbours_A": {"Al": [2.45, 2.47, 2.48, 2.49, 2.49, 2.5, 2.5, 2.52], "Ni": [2.79, 2.8, 2.8, 2.84, 2.93, 2.93]}, "next_atom_beyond_those_A": 3.93, "Voronoi_volume_A3": 11.8}, "nearest_atom_to_that_site_now_A": 2.37, "Cu_to_that_A": 2.94, "over_the_lowest_form_eV": {"r²SCAN": 0.81}}, {"form": "K", "Cu": {"height_A": -3.05, "neighbours_A": {"Al": [2.48, 2.52, 2.56, 2.57, 2.58, 2.6, 2.6, 2.6], "Ni": [2.86, 2.88, 2.94, 2.98, 3.0]}, "next_atom_beyond_those_A": 3.94, "Voronoi_volume_A3": 13.4, "from_the_nearest_Ni_site_A": 0.23}, "emptiest_Ni_site_before_it_was_emptied": {"height_A": -1.2, "neighbours_A": {"Si": [2.35], "Al": [2.38, 2.44, 2.46, 2.48, 2.51, 2.57], "Ni": [2.8, 2.89, 2.94, 2.95]}, "next_atom_beyond_those_A": 3.39, "Voronoi_volume_A3": 12.8}, "nearest_atom_to_that_site_now_A": 2.28, "Cu_to_that_A": 2.58, "host_atoms_well_off_their_sites": 1, "over_the_lowest_form_eV": {"r²SCAN": 2.54}}], "main_hops": [{"hop": 1, "between_forms": ["G", "H"], "atoms_that_move_A": [["Cu", 2.85]], "Cu_at_the_top": {"height_A": -3.58, "neighbours_A": {"Al": [2.18, 2.26, 2.27, 2.41]}, "next_atom_beyond_those_A": 2.86, "Voronoi_volume_A3": 15.0}, "top_over_its_two_ends_eV": {"r²SCAN": [2.15, 2.12]}, "top_over_the_lowest_form_eV": {"r²SCAN": 2.71}}, {"hop": 2, "between_forms": ["I", "J"], "atoms_that_move_A": [["Cu", 2.95]], "Cu_at_the_top": {"height_A": -2.77, "neighbours_A": {"Al": [2.23, 2.28, 2.3, 2.44]}, "next_atom_beyond_those_A": 2.74, "Voronoi_volume_A3": 15.1, "Bader_charge_e": -1.26}, "top_over_its_two_ends_eV": {"r²SCAN": [2.33, 2.17]}, "top_over_the_lowest_form_eV": {"r²SCAN": 2.99}}, {"hop": 3, "between_forms": ["one that isn't listed", "one that isn't listed"], "atoms_that_move_A": [["Ni", 2.86]], "Ni_at_the_top": {"height_A": -3.59, "neighbours_A": {"Al": [2.15, 2.23, 2.24, 2.36]}, "next_atom_beyond_those_A": 2.89, "Voronoi_volume_A3": 14.6}, "top_over_the_lowest_form_eV": {"r²SCAN": 3.02}}, {"hop": 4, "between_forms": ["F", "E"], "atoms_that_move_A": [["Ni", 2.87]], "Ni_at_the_top": {"height_A": -3.61, "neighbours_A": {"Al": [2.14, 2.22, 2.24, 2.36]}, "next_atom_beyond_those_A": 2.85, "Voronoi_volume_A3": 14.6}, "top_over_its_two_ends_eV": {"r²SCAN": [2.54, 2.6]}, "top_over_the_lowest_form_eV": {"r²SCAN": 3.06}}, {"hop": 5, "between_forms": ["one that isn't listed", "J"], "atoms_that_move_A": [["Ni", 2.83]], "Ni_at_the_top": {"height_A": -2.04, "neighbours_A": {"Al": [2.18, 2.25, 2.34, 2.38]}, "next_atom_beyond_those_A": 2.92, "Voronoi_volume_A3": 16.1}, "top_over_the_lowest_form_eV": {"r²SCAN": 3.13}}, {"hop": 6, "between_forms": ["one that isn't listed", "one that isn't listed"], "atoms_that_move_A": [["Ni", 2.82]], "Ni_at_the_top": {"height_A": -2.02, "neighbours_A": {"Al": [2.18, 2.26, 2.31, 2.36]}, "next_atom_beyond_those_A": 2.95, "Voronoi_volume_A3": 16.2, "Bader_charge_e": -1.6}, "top_over_the_lowest_form_eV": {"r²SCAN": 3.14}}, {"hop": 7, "between_forms": ["D", "K"], "atoms_that_move_A": [["Ni", 2.54]], "Ni_at_the_top": {"height_A": -0.37, "neighbours_A": {"Si": [2.16, 2.46], "Al": [2.19, 2.22], "C": [2.31]}, "next_atom_beyond_those_A": 2.75, "Voronoi_volume_A3": 15.0, "Bader_charge_e": -1.19}, "top_over_its_two_ends_eV": {"r²SCAN": [2.73, 0.64]}, "top_over_the_lowest_form_eV": {"r²SCAN": 3.18}}], "lowest_route_along_[001]": {"hops_in_a_repeat": 29, "repeat_A": {"[001]": 14.32, "[1-10]": 0.0}, "highest_hop": 7, "migration_barrier_eV": {"r²SCAN": 3.18, "PBEsol": 3.11, "RPBE": 2.85}}, "lowest_route_along_[1-10]": {"highest_hop": 4, "migration_barrier_eV": {"r²SCAN": 3.06, "PBEsol": 2.82, "RPBE": 2.59}}}], "result": {"in the perfect crystal": {"migration_barrier_eV": {"r²SCAN": 2.82, "PBEsol": 2.67, "RPBE": 2.4}}, "along [001]": {"migration_barrier_eV": {"r²SCAN": 3.18, "PBEsol": 3.11, "RPBE": 2.85}}, "along [1-10]": {"migration_barrier_eV": {"r²SCAN": 3.06, "PBEsol": 2.82, "RPBE": 2.59}}, "segregation_energy_eV_negative_if_bound": {"r²SCAN": -0.43, "PBEsol": -0.35, "RPBE": -0.41}, "easiest_top_over_the_lowest_state_in_the_perfect_crystal_eV": {"r²SCAN": 2.63, "PBEsol": 2.48, "RPBE": 2.18}, "easiest_direction_less_the_perfect_crystal_eV": {"r²SCAN": 0.24, "PBEsol": 0.16, "RPBE": 0.19}, "agreement": "The methods agree on the sign. In r²SCAN, PBEsol and RPBE the migration barrier is higher along the interface. They span 0.08 eV, or 33% of the largest.", "with_the_segregation_energy_counted": {"about": "That difference plus the segregation energy is the change in the activation energy of the flux that this defect carries, while it's dilute and in equilibrium with the perfect crystal. A strongly bound one soon fills its sites, and then gains less. Another defect may carry more.", "easiest_direction_less_the_perfect_crystal_eV": {"r²SCAN": -0.19, "PBEsol": -0.19, "RPBE": -0.22}, "agreement": "The methods agree on the sign. In r²SCAN, PBEsol and RPBE that flux has a lower activation energy along the interface. They span 0.03 eV, or 14% of the largest."}, "log10_rates": {"about": "The common logarithm of (kT/h) exp(−E/kT), per second, with that migration barrier as E. The prefactor is assumed, and entropies and correlation are left out, so it may be off by a few powers of ten. It's for a defect that is already there.", "at_100_C": {"easiest direction": {"r²SCAN": -28.4, "PBEsol": -25.2, "RPBE": -22.1, "spread": 6.3}, "perfect crystal": {"r²SCAN": -25.2, "PBEsol": -23.2, "RPBE": -19.5, "spread": 5.7}}, "at_400_C": {"easiest direction": {"r²SCAN": -9.8, "PBEsol": -8.0, "RPBE": -6.2, "spread": 3.6}, "perfect crystal": {"r²SCAN": -8.0, "PBEsol": -6.8, "RPBE": -4.8, "spread": 3.2}}}}, "structures": {"of": "Cu in place of Ni, with one Ni vacancy, at the interface, relaxed in r²SCAN", "cell_A": [[0.0, 8.0993, 0.0], [-14.3177, 0.0, 0.0], [-0.8607, 0.5559, 22.5271]], "interface_at_z_A": 11.26, "symbols": "Al Al Al Al Al Al Al Al Al Al Si Si Si Si Si Si Si Si Si Si Si Si Si Si C C C C C C C C C C C C C C Ni Ni Ni Ni Ni Ni Ni Ni Ni Ni Al Al Al Al Al Al Al Al Al Al Al Al Al Al Al Al Al Al Al Al Al Al Al Al Al Al Al Al Al Al Al Al Al Al Al Al Al Al Al Al Al Al Al Al Al Al Al Al Al Al Si Si Si Si Si Si Si Si Si Si Si Si Si Si C C C C C C C C C C C C C C Si Si Si Si Si Si Si Si Si Si Si Si Si Si C C C C C C C C C C C C C C Si Si Si Si Si Si Si Si Si Si Si Si Si Si C C C C C C C C C C C C C C Ni Ni Ni Ni Ni Ni Ni Ni Ni Ni Ni Ni Ni Ni Ni Ni Ni Ni Ni Ni Ni Ni Ni Ni Ni Ni Ni Ni Ni Ni Ni Ni Ni Ni Ni Ni Ni Ni Ni Ni Ni Ni Ni Ni Ni Ni Ni Ni Cu", "lowest_form_A": [[3.6, -5.19, 22.38], [4.56, -1.76, 0.01], [6.37, -5.08, 22.5], [7.32, -1.6, 0.0], [9.15, -5.04, 22.47], [9.3, -0.97, 22.52], [12.08, -5.1, 22.45], [12.23, -1.12, 22.46], [0.71, -5.25, 22.44], [0.87, -1.23, 22.45], [12.34, -2.33, 19.96], [1.07, -2.9, 19.98], [4.13, -3.46, 20.0], [7.25, -4.01, 20.0], [10.3, -4.6, 19.94], [13.34, -5.19, 19.94], [2.07, -5.78, 19.99], [5.16, -6.37, 20.08], [8.26, -6.94, 20.05], [11.32, -7.52, 19.98], [0.05, 0.02, 19.97], [3.09, -0.55, 20.0], [6.19, -1.16, 19.96], [9.28, -1.75, 19.97], [-0.62, -3.47, 20.56], [2.45, -4.05, 20.63], [5.53, -4.59, 20.65], [8.61, -5.18, 20.53], [11.64, -5.78, 20.58], [0.36, -6.33, 20.63], [3.43, -6.91, 20.68], [6.54, -7.54, 20.73], [9.64, 0.0, 20.66], [12.68, -0.56, 20.57], [1.4, -1.14, 20.51], [4.49, -1.73, 20.64], [7.57, -2.28, 20.61], [10.65, -2.88, 20.56], [3.3, -7.8, 0.06], [3.07, -3.89, 0.06], [5.9, -7.74, 0.18], [5.03, -3.13, 22.41], [8.5, -7.68, 0.1], [8.68, -3.48, 0.05], [10.6, -7.08, 22.41], [11.54, -3.57, 0.05], [-0.55, -7.27, 22.4], [0.19, -3.8, 0.05], [4.48, -3.7, 1.99], [4.48, -7.74, 2.09], [7.27, -3.65, 2.0], [7.28, -7.69, 2.11], [10.14, -3.63, 1.99], [10.14, -7.67, 1.94], [13.04, -3.67, 1.96], [13.04, -7.72, 1.84], [1.62, -3.72, 1.98], [1.63, -7.76, 1.91], [4.44, -1.64, 4.05], [4.46, -5.68, 4.04], [7.3, -1.63, 4.07], [7.31, -5.67, 4.05], [10.19, -1.62, 3.99], [10.17, -5.68, 3.99], [13.08, -1.62, 3.94], [13.01, -5.69, 3.95], [1.6, -1.63, 3.98], [1.58, -5.69, 3.98], [4.44, -7.68, 6.08], [4.45, -3.63, 6.06], [7.35, -7.69, 6.07], [7.31, -3.65, 6.06], [10.22, -7.7, 5.98], [10.18, -3.65, 5.99], [13.05, -7.69, 5.94], [13.05, -3.64, 5.97], [1.56, -7.69, 6.0], [1.59, -3.63, 6.01], [4.41, -5.62, 8.07], [4.43, -1.57, 8.1], [7.38, -5.65, 8.11], [7.35, -1.61, 8.08], [10.22, -5.7, 8.12], [10.25, -1.64, 8.02], [12.99, -5.67, 8.07], [13.09, -1.61, 8.06], [1.52, -5.63, 8.02], [1.55, -1.57, 8.09], [4.39, -3.51, 10.05], [4.42, -7.67, 10.09], [7.33, -3.56, 10.06], [7.46, -7.7, 10.1], [10.24, -3.72, 10.03], [10.27, -7.73, 10.02], [13.01, -3.66, 10.03], [13.04, -7.69, 10.02], [1.53, -3.58, 10.02], [1.53, -7.62, 10.02], [3.1, -0.68, 12.42], [6.14, -1.23, 12.38], [9.2, -1.78, 12.34], [12.25, -2.32, 12.35], [1.02, -2.87, 12.44], [4.11, -3.5, 12.49], [7.17, -4.1, 12.46], [10.24, -4.66, 12.46], [13.38, -5.25, 12.38], [2.11, -5.82, 12.33], [5.16, -6.41, 12.46], [8.17, -7.01, 12.44], [11.27, -7.55, 12.47], [0.04, -0.11, 12.42], [4.47, -1.77, 13.12], [7.52, -2.35, 13.07], [10.58, -2.91, 13.05], [13.64, -3.49, 13.02], [2.39, -4.08, 13.05], [5.48, -4.68, 13.11], [8.54, -5.26, 13.04], [11.65, -5.8, 13.05], [0.4, -6.42, 13.01], [3.44, -7.0, 13.04], [6.49, -7.58, 13.1], [9.57, -0.04, 13.05], [12.64, -0.6, 13.06], [1.41, -1.18, 13.13], [1.41, -1.18, 14.99], [4.47, -1.76, 14.99], [7.53, -2.34, 14.95], [10.59, -2.91, 14.94], [13.66, -3.49, 14.93], [2.41, -4.07, 14.95], [5.48, -4.66, 14.99], [8.55, -5.24, 14.96], [11.63, -5.8, 14.95], [0.38, -6.4, 14.92], [3.44, -6.97, 14.95], [6.5, -7.56, 14.97], [9.58, -0.03, 14.95], [12.64, -0.6, 14.95], [2.77, -2.34, 15.6], [5.84, -2.91, 15.6], [8.9, -3.49, 15.57], [11.96, -4.06, 15.55], [0.71, -4.65, 15.55], [3.78, -5.23, 15.6], [6.86, -5.81, 15.61], [9.93, -6.38, 15.56], [13.0, -6.96, 15.55], [1.75, -7.53, 15.58], [4.81, -0.01, 15.61], [7.88, -0.6, 15.59], [10.94, -1.17, 15.57], [-0.3, -1.75, 15.57], [-0.3, -1.74, 17.46], [2.77, -2.33, 17.48], [5.84, -2.91, 17.48], [8.91, -3.48, 17.46], [11.97, -4.05, 17.44], [0.72, -4.63, 17.45], [3.79, -5.22, 17.5], [6.87, -5.8, 17.51], [9.93, -6.38, 17.47], [12.99, -6.95, 17.45], [1.74, -7.52, 17.47], [4.81, 0.0, 17.49], [7.89, -0.58, 17.47], [10.96, -1.16, 17.46], [1.07, -2.9, 18.08], [4.15, -3.48, 18.11], [7.21, -4.05, 18.1], [10.28, -4.63, 18.05], [13.34, -5.21, 18.06], [2.08, -5.78, 18.1], [5.16, -6.37, 18.16], [8.23, -6.96, 18.13], [11.29, -7.52, 18.08], [0.04, 0.01, 18.07], [3.12, -0.57, 18.11], [6.19, -1.15, 18.1], [9.26, -1.73, 18.08], [12.32, -2.31, 18.06], [3.05, -5.76, 1.97], [3.08, -1.7, 1.93], [5.85, -5.71, 1.97], [5.9, -1.64, 2.03], [8.67, -5.64, 1.94], [8.72, -1.59, 2.03], [11.54, -5.67, 1.89], [11.62, -1.62, 1.94], [0.14, -5.72, 1.93], [0.22, -1.67, 1.86], [3.03, -3.68, 3.99], [3.01, -7.69, 4.02], [5.88, -3.65, 4.01], [5.88, -7.71, 4.11], [8.73, -3.63, 4.0], [8.75, -7.72, 4.02], [11.61, -3.64, 3.98], [11.62, -7.72, 3.9], [0.16, -3.67, 3.97], [0.16, -7.69, 3.89], [3.0, -1.59, 6.08], [2.99, -5.66, 6.03], [5.87, -1.59, 6.09], [5.9, -5.68, 6.1], [8.77, -1.63, 6.07], [8.78, -5.68, 6.07], [11.65, -1.64, 5.98], [11.61, -5.65, 6.04], [0.16, -1.62, 6.02], [0.13, -5.65, 5.98], [2.98, -7.61, 8.04], [2.97, -3.62, 8.07], [5.94, -7.64, 8.09], [5.88, -3.62, 8.11], [8.84, -7.73, 8.04], [8.8, -3.64, 8.06], [11.65, -7.76, 7.96], [11.63, -3.62, 7.96], [0.11, -7.62, 8.0], [0.1, -3.65, 8.0], [2.84, -5.63, 10.04], [2.96, -1.43, 10.14], [5.93, -1.48, 10.04], [8.92, -1.67, 10.03], [11.62, -5.76, 10.8], [11.72, -1.71, 10.07], [0.04, -5.6, 10.06], [0.18, -1.53, 10.31], [5.82, -5.69, 10.16]], "top_of_the_easiest_route_A": [[3.6, -5.19, 22.38], [4.56, -1.76, 0.01], [6.37, -5.08, 22.5], [7.32, -1.6, 0.0], [9.15, -5.04, 22.47], [9.3, -0.97, 22.52], [12.08, -5.1, 22.45], [12.23, -1.12, 22.46], [0.71, -5.25, 22.44], [0.87, -1.23, 22.45], [12.34, -2.33, 19.96], [1.07, -2.9, 19.98], [4.13, -3.46, 20.0], [7.25, -4.01, 20.0], [10.3, -4.6, 19.94], [13.34, -5.19, 19.94], [2.07, -5.78, 19.99], [5.16, -6.37, 20.08], [8.26, -6.94, 20.05], [11.32, -7.52, 19.98], [0.05, 0.02, 19.97], [3.09, -0.55, 20.0], [6.19, -1.16, 19.96], [9.28, -1.75, 19.97], [-0.62, -3.47, 20.56], [2.45, -4.05, 20.63], [5.53, -4.59, 20.65], [8.61, -5.18, 20.53], [11.64, -5.78, 20.58], [0.36, -6.33, 20.63], [3.43, -6.91, 20.68], [6.54, -7.54, 20.73], [9.64, 0.0, 20.66], [12.68, -0.56, 20.57], [1.4, -1.14, 20.51], [4.49, -1.73, 20.64], [7.57, -2.28, 20.61], [10.65, -2.88, 20.56], [3.3, -7.8, 0.06], [3.07, -3.89, 0.06], [5.9, -7.74, 0.18], [5.03, -3.13, 22.41], [8.5, -7.68, 0.1], [8.68, -3.48, 0.05], [10.6, -7.08, 22.41], [11.54, -3.57, 0.05], [-0.55, -7.27, 22.4], [0.19, -3.8, 0.05], [4.48, -3.71, 2.0], [4.47, -7.75, 2.1], [7.27, -3.66, 2.01], [7.28, -7.7, 2.12], [10.14, -3.64, 2.0], [10.1, -7.67, 1.9], [13.04, -3.68, 1.95], [13.04, -7.72, 1.81], [1.61, -3.72, 1.99], [1.66, -7.78, 1.87], [4.42, -1.66, 4.06], [4.44, -5.7, 4.06], [7.31, -1.65, 4.08], [7.32, -5.68, 4.06], [10.2, -1.64, 4.01], [10.17, -5.69, 4.01], [13.06, -1.67, 3.88], [13.01, -5.68, 3.89], [1.58, -1.66, 3.99], [1.56, -5.71, 4.0], [4.41, -7.71, 6.05], [4.41, -3.67, 6.06], [7.34, -7.72, 6.06], [7.33, -3.68, 6.07], [10.3, -7.71, 6.05], [10.19, -3.68, 6.02], [13.04, -7.72, 5.51], [13.04, -3.66, 6.01], [1.45, -7.72, 6.05], [1.54, -3.66, 6.03], [4.42, -5.67, 8.09], [4.4, -1.64, 8.1], [7.34, -5.69, 8.14], [7.33, -1.67, 8.07], [10.22, -5.73, 8.11], [10.26, -1.59, 8.01], [12.96, -5.51, 8.24], [13.09, -1.74, 8.16], [1.44, -5.73, 8.03], [1.53, -1.58, 8.1], [4.39, -3.63, 10.06], [4.43, -7.69, 10.06], [7.32, -3.64, 10.06], [7.33, -7.76, 10.06], [10.18, -3.78, 10.03], [10.24, -7.76, 10.01], [13.04, -3.66, 10.15], [13.08, -7.7, 10.01], [1.57, -3.6, 10.06], [1.52, -7.67, 9.96], [3.12, -0.66, 12.4], [6.15, -1.21, 12.38], [9.2, -1.77, 12.34], [12.27, -2.36, 12.44], [1.03, -2.87, 12.45], [4.12, -3.48, 12.5], [7.17, -4.08, 12.49], [10.22, -4.68, 12.49], [13.39, -5.25, 12.4], [2.12, -5.8, 12.32], [5.19, -6.37, 12.39], [8.24, -6.94, 12.42], [11.3, -7.56, 12.49], [0.05, -0.11, 12.43], [4.48, -1.76, 13.12], [7.53, -2.33, 13.08], [10.57, -2.92, 13.06], [13.66, -3.5, 13.07], [2.4, -4.07, 13.06], [5.48, -4.65, 13.12], [8.54, -5.23, 13.12], [11.65, -5.81, 13.05], [0.41, -6.43, 13.01], [3.47, -6.98, 13.01], [6.53, -7.55, 13.04], [9.59, -0.03, 13.04], [12.65, -0.62, 13.08], [1.43, -1.18, 13.13], [1.42, -1.18, 14.99], [4.48, -1.75, 14.98], [7.54, -2.33, 14.96], [10.59, -2.91, 14.96], [13.67, -3.5, 14.96], [2.42, -4.07, 14.96], [5.49, -4.65, 15.0], [8.55, -5.23, 15.0], [11.64, -5.8, 14.96], [0.4, -6.4, 14.93], [3.46, -6.96, 14.93], [6.52, -7.54, 14.95], [9.59, -0.02, 14.95], [12.66, -0.61, 14.97], [2.78, -2.33, 15.6], [5.84, -2.9, 15.6], [8.9, -3.48, 15.59], [11.97, -4.06, 15.56], [0.72, -4.65, 15.56], [3.79, -5.22, 15.6], [6.86, -5.81, 15.62], [9.93, -6.38, 15.58], [13.0, -6.95, 15.56], [1.76, -7.53, 15.58], [4.83, 0.0, 15.59], [7.89, -0.58, 15.58], [10.95, -1.17, 15.57], [-0.29, -1.75, 15.58], [-0.29, -1.74, 17.47], [2.78, -2.33, 17.48], [5.85, -2.9, 17.48], [8.91, -3.47, 17.47], [11.98, -4.05, 17.45], [0.73, -4.63, 17.46], [3.8, -5.22, 17.5], [6.86, -5.8, 17.51], [9.93, -6.37, 17.48], [13.0, -6.95, 17.45], [1.75, -7.52, 17.47], [4.82, 0.01, 17.48], [7.9, -0.58, 17.47], [10.96, -1.16, 17.46], [1.08, -2.9, 18.08], [4.15, -3.47, 18.11], [7.21, -4.04, 18.1], [10.28, -4.62, 18.06], [13.34, -5.2, 18.06], [2.09, -5.78, 18.11], [5.16, -6.36, 18.16], [8.23, -6.95, 18.13], [11.3, -7.52, 18.08], [0.05, 0.02, 18.07], [3.13, -0.57, 18.1], [6.19, -1.15, 18.09], [9.26, -1.72, 18.08], [12.33, -2.31, 18.07], [3.05, -5.77, 1.98], [3.08, -1.71, 1.93], [5.85, -5.72, 1.98], [5.9, -1.64, 2.04], [8.66, -5.64, 1.94], [8.71, -1.6, 2.03], [11.52, -5.68, 1.88], [11.6, -1.63, 1.92], [0.16, -5.73, 1.91], [0.22, -1.67, 1.85], [3.0, -3.7, 4.01], [2.98, -7.71, 4.03], [5.87, -3.67, 4.04], [5.87, -7.72, 4.12], [8.74, -3.65, 4.02], [8.76, -7.74, 4.04], [11.61, -3.67, 4.0], [11.54, -7.74, 3.76], [0.15, -3.69, 3.99], [0.22, -7.72, 3.74], [2.93, -1.6, 6.09], [2.92, -5.72, 6.06], [5.86, -1.64, 6.09], [5.88, -5.71, 6.09], [8.81, -1.62, 6.06], [8.81, -5.74, 6.1], [11.69, -1.64, 6.03], [11.69, -5.69, 6.1], [0.08, -1.63, 6.05], [0.05, -5.69, 6.03], [3.02, -7.66, 8.03], [2.95, -3.68, 8.07], [5.89, -7.72, 8.03], [5.87, -3.67, 8.11], [8.77, -7.76, 8.05], [8.78, -3.66, 8.07], [11.58, -3.6, 8.03], [-1.28, -7.66, 7.65], [0.15, -3.66, 8.07], [2.8, -5.68, 10.02], [2.98, -1.46, 10.14], [5.78, -5.76, 10.12], [5.91, -1.56, 10.06], [8.81, -5.86, 10.23], [8.92, -1.69, 10.01], [11.59, -5.83, 10.82], [0.08, -5.59, 10.18], [0.24, -1.58, 10.34], [11.62, -1.75, 10.19]]}, "notes_on_the_results": {"doubts": ["For Cu in place of Ni, with one Ni vacancy, at the interface: its route along [1-10] passes a form with an atom on another element's site, and such routes weren't sought systematically."]}, "run_times": ["search for forms and paths on the learned potential PET-MAD (231 atoms): 12,961 s on 16 vCPUs (AMD EPYC).", "r²SCAN relaxations of forms, paths and saddles in the DFT code, 24 runs (231 atoms): 12 to 154 s each on one H100.", "force constants on the learned potential PET-MAD, from which DFT's optimiser starts, 22 runs (231 atoms): 65 to 480 s each on 8 vCPUs (AMD EPYC, Intel Xeon).", "search for forms and paths on the learned potential PET-MAD, 11 runs (127 to 231 atoms): 3 to 1,235 s each on 8 vCPUs (AMD EPYC, Intel Xeon).", "r²SCAN single point, with a search for lower electronic states, in the DFT code, 18 runs (231 atoms): 47 to 60 s each on one H100.", "PBEsol stresses of the perfect crystal, for its lattice, in the DFT code (2 atoms): 5 s on 16 vCPUs (AMD EPYC).", "PBEsol single point, with a search for lower electronic states, in the DFT code, 9 runs (127 to 231 atoms): 19 to 50 s each on one H100.", "RPBE stresses of the perfect crystal, for its lattice, in the DFT code (2 atoms): 7 s on 16 vCPUs (AMD EPYC).", "RPBE single point, with a search for lower electronic states, in the DFT code, 9 runs (127 to 231 atoms): 20 to 29 s each on one H100.", "r²SCAN single point, with a search for lower electronic states, in the DFT code, 2 runs (128 to 232 atoms): 32 to 51 s each on one H200.", "PBEsol single point, with a search for lower electronic states, in the DFT code, 2 runs (128 to 232 atoms): 17 to 26 s each on one H200.", "RPBE single point, with a search for lower electronic states, in the DFT code, 2 runs (128 to 232 atoms): 20 to 22 s each on one H200.", "r²SCAN relaxations of forms, paths and saddles in the DFT code, 5 runs (127 atoms): 175 to 662 s each on 8 vCPUs (AMD EPYC, Intel Xeon).", "r²SCAN single point, with a search for lower electronic states, in the DFT code, 6 runs (127 atoms): 196 to 388 s each on 16 vCPUs (AMD EPYC, AMD EPYC 9755, Intel Xeon 6975P-C)."]}